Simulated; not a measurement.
{"property": "segregation of a dopant, solute or vacancy to a planar fault", "host": "IrAl", "host_structure": "B2", "fault": "antiphase boundary on (1 1 0), with a shift of 1/2[1 -1 1]", "guest": "Ge on a site of Al", "series": ["Guests on sites of Al at the antiphase boundary on (1 1 0), with a shift of 1/2[1 -1 1] in B2 IrAl"], "definition": "A segregation energy is that of the cell with the guest at a site, less that with it at the reference, 11.7 Å from the fault's middle. A negative one means that the fault binds the guest. As the clean fault relaxed, its two sides moved 0.7 Å sideways from the ideal structure's.", "method": "r²SCAN, with plane waves and PAW, in a fixed periodic cell of 132 sites, in which the faults lie 23 Å apart and the guest 8.5 Å from its images. The learned potential PET-MAD, which knows no charge, relaxed 15 starts, with the guest or its neighbours pushed off each site. r²SCAN relaxed every atom, from each ideal site, keeping each start's symmetry. The plane waves faded out smoothly about a cutoff of 570 eV, with Gaussian smearing of 0.2 eV, and energies are taken to zero width. It was relaxed on 3×3×1 k-points, and its energy is on 9×8×2. The DFT code's search for lower electronic states ran on each final structure, on the coarser mesh, and included magnetic ones. PBEsol and RPBE repeated the main sites as single points on r²SCAN's structures, at 330 and 330 eV. The structures were scaled by 0.999 for PBEsol and 1.013 for RPBE, which brings the pure host to that functional's own volume. There is no spin–orbit coupling, and no vibration or temperature. Neighbours are listed out to 3.16 Å, or to 1.22 times the nearest one's distance if that is more.", "known_errors": "These segregation energies haven't been checked against measurements. Wider or longer cells, or denser k-meshes, moved the energies of ten substitutional solutes in nonmagnetic elemental metals by 0.005 eV (5%) on average, and at most by 0.02. Larger cells weren't tried in compounds. A search with three times the starts and no symmetry changed one of 13 cases drawn at random, none of them an interstitial, by over 0.01 eV. That was Ni in TiN, by 0.06, which can leave its site in several directions. A metal's expansion is an estimate, corrected by the finer mesh's stress and a guessed stiffness, and can differ by 0.05 Å from its relaxed structure's.", "doubts": ["Some of these results are doubtful; see the notes after them."], "segregation_energy_on_the_site_nearest_the_fault's_middle_eV": {"r2SCAN": -1.332, "PBEsol": -1.218, "RPBE": -1.182}, "agreement": "The methods agree on the sign. They span 0.15, or 12% of their mean size.", "sites": [{"height_ang": 1.06, "segregation_energy_eV": {"r2SCAN": -1.332, "PBEsol": -1.218, "RPBE": -1.182}, "r2SCAN": {"without_the_guest": {"neighbours_ang": "1 Ir at 2.554, 2 Ir at 2.563, 2 Ir at 2.625, 2 Ir at 2.670, 2 Al at 2.826, 1 Al at 2.950, 2 Al at 2.994, 1 Al at 3.061", "bader_charge_e": 2.23}, "neighbours_ang": "1 Ir at 2.512, 2 Ir at 2.537, 2 Ir at 2.616, 2 Ir at 2.715, 2 Al at 2.824, 3 Al at 3.027, 1 Al at 3.128", "move_off_the_site_ang": 0.06, "bader_charge_e": 0.53, "segregation_on_the_coarser_mesh_eV": -1.352}}, {"height_ang": 3.19, "segregation_energy_eV": {"r2SCAN": -0.648, "PBEsol": -0.598, "RPBE": -0.567}, "r2SCAN": {"without_the_guest": {"neighbours_ang": "2 Ir at 2.535, 2 Ir at 2.590, 2 Ir at 2.597, 2 Ir at 2.641, 1 Al at 2.950, 2 Al at 2.994, 1 Al at 2.999, 1 Al at 3.018, 1 Al at 3.061", "bader_charge_e": 2.32}, "neighbours_ang": "2 Ir at 2.498, 2 Ir at 2.572, 2 Ir at 2.591, 2 Ir at 2.655, 1 Al at 2.976, 2 Al at 3.029, 1 Al at 3.054, 1 Al at 3.070, 1 Al at 3.078", "move_off_the_site_ang": 0.03, "bader_charge_e": 0.71, "segregation_on_the_coarser_mesh_eV": -0.67}}, {"height_ang": 5.33, "segregation_energy_eV": {"r2SCAN": -0.29}, "r2SCAN": {"without_the_guest": {"neighbours_ang": "2 Ir at 2.547, 4 Ir at 2.593, 2 Ir at 2.616, 3 Al at 2.993, 1 Al at 2.999, 1 Al at 3.005, 1 Al at 3.018", "bader_charge_e": 2.33}, "neighbours_ang": "2 Ir at 2.519, 4 Ir at 2.581, 2 Ir at 2.610, 3 Al at 3.028, 1 Al at 3.033, 1 Al at 3.046, 1 Al at 3.053", "move_off_the_site_ang": 0.01, "bader_charge_e": 0.73, "segregation_on_the_coarser_mesh_eV": -0.315}}, {"height_ang": 9.57, "segregation_energy_eV": {"r2SCAN": -0.026}, "r2SCAN": {"without_the_guest": {"neighbours_ang": "2 Ir at 2.579, 6 Ir at 2.593, 4 Al at 2.994, 2 Al at 3.000", "bader_charge_e": 2.33}, "neighbours_ang": "2 Ir at 2.561, 6 Ir at 2.580, 4 Al at 3.027, 2 Al at 3.035", "move_off_the_site_ang": 0.0, "bader_charge_e": 0.72, "segregation_on_the_coarser_mesh_eV": -0.03}}, {"height_ang": 11.69, "role": "the reference", "stands_at_eV": 0.0, "r2SCAN": {"without_the_guest": {"neighbours_ang": "4 Ir at 2.588, 4 Ir at 2.593, 4 Al at 2.993, 2 Al at 2.998", "bader_charge_e": 2.33}, "neighbours_ang": "4 Ir at 2.572, 4 Ir at 2.579, 4 Al at 3.027, 2 Al at 3.033", "move_off_the_site_ang": 0.0, "bader_charge_e": 0.72}}], "relaxation_volume_at_the_reference_from_the_cell's_pressure_r2SCAN_ang3": 1.9, "clean_fault_r2SCAN": {"energy_mJ_per_m2": 576, "expansion_along_the_normal_ang": 0.19, "volume_for_each_site_ang3": 13.52}, "perfect_crystal_r2SCAN": {"space_group": "Pm-3m (221)", "unstrained_cell_to_which_the_indices_refer": {"a_ang": 2.994, "b_ang": 2.994, "c_ang": 2.994, "alpha": 90.0, "beta": 90.0, "gamma": 90.0}, "bulk_modulus_at_fixed_shape_and_sites_GPa": 250}, "structures_r2SCAN": {"about": "The atoms are those nearest the guest, in Å from it, with z along the fault's normal.", "cell_ang": [[0.0, 8.467, 0.0], [-8.981, 0.0, 0.0], [-1.497, 0.723, 23.471]], "at_a_height_of_1.06_ang": ["Ge 0.000 0.000 0.000", "Ir -0.004 1.134 -2.241", "Ir 1.483 -2.053 0.160", "Ir -1.485 -2.053 0.159", "Ir -1.483 2.147 0.164", "Ir 1.484 2.149 0.164", "Ir 1.491 -0.068 2.269", "Ir -1.491 -0.069 2.268", "Al 1.519 -0.961 -2.176", "Al -1.526 -0.961 -2.176", "Al 3.025 0.004 0.054", "Al -3.026 0.003 0.054", "Al 0.000 2.059 2.220", "Al -0.001 -2.203 2.220", "Ir -0.004 -3.097 -2.227", "Ir 2.988 1.128 -2.235", "Ir -2.996 1.128 -2.235", "Al 1.495 3.286 -2.142", "Al -1.502 3.286 -2.142", "Al -0.001 -4.227 0.058", "Al 2.996 2.044 2.196", "Al -2.996 2.044 2.195", "Al 2.997 -2.189 2.195", "Al -2.998 -2.189 2.195", "Al 0.000 -0.086 4.334", "Ir -0.003 -0.884 -4.353", "Al 1.497 1.238 -4.283", "Al -1.504 1.237 -4.283"], "at_the_reference": ["Ge 0.000 0.000 0.000", "Ir 1.488 -0.003 2.097", "Ir -1.488 0.003 -2.097", "Ir -1.489 -0.002 2.098", "Ir 1.489 0.002 -2.098", "Ir 1.489 -2.106 0.000", "Ir 1.489 2.106 0.000", "Ir -1.489 -2.106 0.000", "Ir -1.489 2.106 0.000", "Al 3.026 0.000 0.000", "Al -3.026 0.000 0.000", "Al 0.001 -2.138 -2.145", "Al -0.001 2.138 2.145", "Al -0.001 -2.144 2.145", "Al 0.001 2.144 -2.145", "Al 0.000 4.234 0.000", "Al 2.996 2.114 2.123", "Al -2.996 -2.114 -2.123", "Al 2.997 -2.114 -2.123", "Al -2.997 2.114 2.123", "Al 2.996 -2.121 2.123", "Al -2.996 2.121 -2.123", "Al 2.997 2.121 -2.123", "Al -2.997 -2.121 2.123", "Al -0.001 -0.009 4.247", "Al 0.001 0.009 -4.247"]}, "notes_on_the_results": {"doubts": ["The two farthest sites differ by 0.026 eV, or 2% of the largest energy near the fault, so the reference is that uncertain."]}, "run_times": ["r²SCAN relaxation of the perfect crystal, in the DFT code (2 atoms): 17 s on 8 vCPUs (AMD EPYC).", "a search of a boundary's structures on the learned potential PET-MAD (22 atoms): 32 s on 16 vCPUs (AMD EPYC).", "r²SCAN relaxation of a fault, with single points of it and of the perfect crystal, in the DFT code (22 atoms): 722 s on 16 vCPUs (AMD EPYC).", "a search of a guest's sites and forms on the learned potential PET-MAD (132 atoms): 35 s on 16 vCPUs (Intel Xeon).", "r²SCAN runs of the wide cell without a guest, in the DFT code, 2 runs (132 atoms): 434 to 1,190 s each on 16 vCPUs (Intel Xeon, Intel Xeon 6975P-C).", "r²SCAN relaxation and single point of a guest at one site, in the DFT code, 4 runs (132 atoms): 1,563 to 2,143 s each on 32 vCPUs (AMD EPYC 9755, Intel Xeon).", "r²SCAN relaxation and single point of a guest at one site, in the DFT code (132 atoms): 2,599 s on 16 vCPUs (AMD EPYC 9755).", "PBEsol search for the perfect crystal's volume, in the DFT code (2 atoms): 5 s on 8 vCPUs (AMD EPYC).", "PBEsol single points on r²SCAN's structures, in the DFT code, 3 runs (132 atoms): 553 to 1,089 s each on 16 vCPUs (AMD EPYC 9755, Intel Xeon).", "RPBE search for the perfect crystal's volume, in the DFT code (2 atoms): 6 s on 8 vCPUs (AMD EPYC).", "RPBE single points on r²SCAN's structures, in the DFT code, 3 runs (132 atoms): 513 to 1,132 s each on 16 vCPUs (Intel Xeon)."]}